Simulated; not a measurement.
{"property": "nucleation of a metal on a surface: a small cluster, flat against heaped", "metal": "Mn", "atoms": 5, "substrate": "bare RuAl(110)", "series": ["Mn clusters on bare RuAl(110), by the number of atoms", "Clusters of 5 atoms on bare RuAl(110), by the metal", "Clusters of 5 Mn atoms, by the substrate"], "slab": "The slab was cut from the bulk crystal, with 4 atomic layers. The lowest 2 are held at the bulk's places. Its cell has 64 atoms. In r²SCAN+rVV10 this slab is slightly lower with weak magnetic moments, which may be an artefact of the functional.", "method": "Plane-wave PAW DFT, with a dipole correction, a 3×3 k-mesh and 0.15 eV of Gaussian smearing, from which the energies are extrapolated to none. PBEsol (cutoff 420 eV) chose the structures. r²SCAN+rVV10 (510 eV) and RPBE (420 eV) relaxed those again wherever they give a value, with no wider search. All are on r²SCAN+rVV10's lattice. In the DFT code each final energy had a search for lower electronic states with collinear spins, which doesn't try every magnetic order. There is no spin–orbit, zero-point or thermal term, and no vibrations were calculated. The free atom is in each method's lowest state, which needn't be the real atom's.", "search": "The learned potentials PET-MAD-S v1.6.0 and PET-OMat-S v1.0.0 (with D3) and a third one relaxed 470 random, grown and altered starts, and any that split or came within 4.3 Å of its periodic image was dropped. PBEsol at 420 eV on a 2×2 k-mesh shifted off Γ began to relax 20 of their low structures, and went on with 8, of which 4 had the full settings. A potential also chose some of the relaxations' steps, but every structure here ends on DFT's own forces (at most 0.06 eV/Å, or 0.08 in the other relaxed methods).", "definitions": "A cluster is heaped if an atom sits on top of others, or stands over 1.2 Å above one and clearly further from the slab, so an upright one counts. Any other is called flat, and can be tilted, puckered or even three-dimensional. Either may be a saddle. One under which a bond of the slab has parted counts apart, as reacted. Reactions, alloying and defects weren't searched for. But for their difference, the energies are of the lower of flat and heaped, and a positive binding is a gain.", "known_errors": "This method missed our own marks against measurements. In r²SCAN+rVV10, dimers' binding on metals had a median error of 47% (0.09 eV; always guessing the measured median gives 34%), too strong in 6 of 14, with the right sign in 10 of 11 changes over 0.1 eV. Lone atoms' binding, nearly all on metals, had a median error of 26% (0.53 eV; always guessing the measured median gives 15%), too strong in 21 of 26, with the right sign in 48 of 62 changes over 0.1 eV. Whether the flat cluster of six is the lower gave the observed wetting in 50 of 59 pairs, and wrongly said 'wets' in 9 and 'does not wet' in 0, while guessing that metals alone are wetted gets 50. No nitride, silica or passivated face was among these. A search of twice the effort from another seed, on 25 random pairs of this sort, ended over 0.1 eV lower for 8 of 129 structures and as much higher for 1 (by at most 1.2 eV, or 11% of that one's binding against free atoms). It found 6 forms that the first hadn't, and missed 3. With a denser mesh (and a metal one layer thicker) or a wider sheet, the binding per atom of 12 clusters of four against free atoms moved by at most 0.09 eV (2%). Heaped less flat moved by at most 0.11 eV (10% of its mean size), but for one case whose new search missed the lowest heap, by 2.0 eV.", "doubts": ["Some of these results are doubtful; see the notes after them."], "energies_eV": {"heaped less flat, for the whole cluster (positive if flat is lower)": {"PBEsol": 1.88, "r²SCAN+rVV10": 2.0, "RPBE": 1.6}, "binding per atom, against lone adatoms": {"PBEsol": 0.2, "r²SCAN+rVV10": 0.13, "RPBE": 0.13}, "binding of the last atom, against a lone adatom": {"PBEsol": 0.55, "r²SCAN+rVV10": 0.36, "RPBE": 0.36}, "binding per atom, against free atoms": {"PBEsol": 4.09, "r²SCAN+rVV10": 3.63, "RPBE": 3.09}, "binding against two clusters, of 3 and 2 atoms": {"PBEsol": 0.66, "r²SCAN+rVV10": 0.01, "RPBE": 0.24}}, "agreement_on_the_sign": {"heaped less flat, for the whole cluster (positive if flat is lower)": "all 3 methods agree", "binding per atom, against lone adatoms": "all 3 methods agree"}, "structures_in_PBEsol": {"surface_cell_ang": [[11.91, 0.0], [-5.95, 8.42]], "flat": {"shape": "planar", "raised_atoms": 0, "distances_between_neighbours_ang": [2.43, 2.43, 2.43, 2.43, 3.11, 3.11], "each_atom's_nearest_in_the_slab_ang": ["Ru 2.42, Ru 2.43, Al 2.72", "Ru 2.42, Ru 2.43, Al 2.72", "Ru 2.42, Ru 2.42, Al 2.72", "Ru 2.42, Ru 2.42, Al 2.72", "Al 2.56, Al 2.56, Ru 2.78, Ru 2.78"], "heights_over_the_clean_slab's_highest_atom_but_H_ang": [1.9, 1.9, 1.9, 1.9, 1.91], "largest_move_of_a_slab_atom_but_H_ang": 0.15, "bader_charge_e": 0.83, "atoms'_Hirshfeld_moments_muB": [3.6, 3.6, 3.6, 3.6, -3.0], "moment_of_the_cell_muB": 11.3, "work_function_eV": 4.07, "binding_within_the_cluster_lifted_off_and_frozen_eV": 6.36, "binding_of_that_frozen_cluster_to_the_slab_eV": 14.1, "distance_to_its_periodic_image_ang": 5.5, "atoms_from_its_middle_ang": ["Mn 1.56 1.86 0.00", "Mn -1.56 -1.86 0.00", "Mn 1.55 -1.87 0.00", "Mn -1.56 1.87 0.00", "Mn 0.00 0.00 0.01"], "nearest_slab_atoms_ang": ["Ru 3.03 2.13 -1.90", "Ru -3.03 -2.13 -1.90", "Ru -3.04 2.13 -1.90", "Ru 3.04 -2.13 -1.90", "Ru 0.00 2.07 -1.85", "Ru 0.00 -2.07 -1.85", "Al -1.62 0.00 -1.98", "Al 1.61 0.00 -1.98", "Al 1.47 -4.19 -1.84", "Al -1.47 4.19 -1.84", "Al 1.47 4.19 -1.84", "Al -1.47 -4.19 -1.84"]}, "heaped": {"shape": "three-dimensional", "raised_atoms": 1, "distances_between_neighbours_ang": [2.13, 2.36, 2.38, 2.39, 2.96, 3.07, 3.07, 3.12], "each_atom's_nearest_in_the_slab_ang": ["Ru 2.40, Ru 2.47, Al 2.69", "Al 2.46, Al 2.48, Ru 2.60, Ru 2.69", "Ru 2.41, Ru 2.45, Al 2.71", "Al 4.26", "Ru 2.43, Ru 2.46, Al 2.70"], "heights_over_the_clean_slab's_highest_atom_but_H_ang": [1.91, 1.74, 1.91, 3.86, 1.92], "largest_move_of_a_slab_atom_but_H_ang": 0.2, "bader_charge_e": 0.48, "atoms'_Hirshfeld_moments_muB": [3.6, -1.7, 3.6, 4.4, 3.6], "moment_of_the_cell_muB": 13.0, "work_function_eV": 3.81, "binding_within_the_cluster_lifted_off_and_frozen_eV": 6.77, "binding_of_that_frozen_cluster_to_the_slab_eV": 11.81, "distance_to_its_periodic_image_ang": 5.6, "atoms_from_its_middle_ang": ["Mn -1.26 -2.13 -0.36", "Mn 0.33 -0.40 -0.53", "Mn -1.21 1.42 -0.36", "Mn 0.22 -0.28 1.60", "Mn 1.91 1.39 -0.34"], "nearest_slab_atoms_ang": ["Ru -2.69 -2.50 -2.25", "Ru -2.66 1.78 -2.26", "Ru 3.41 1.73 -2.23", "Ru 0.36 1.69 -2.23", "Al -1.27 -0.37 -2.40", "Ru 0.39 -2.40 -2.18", "Al 2.00 -0.40 -2.36", "Al -1.10 -4.53 -2.18", "Al 1.85 3.78 -2.20", "Al -1.09 3.84 -2.21"]}}, "lone_adatom": {"binding_against_the_free_atom_eV": {"PBEsol": 3.89, "r²SCAN+rVV10": 3.49, "RPBE": 2.96}, "in_PBEsol": {"each_atom's_nearest_in_the_slab_ang": ["Ru 2.37, Ru 2.37"], "heights_over_the_clean_slab's_highest_atom_but_H_ang": [1.83], "largest_move_of_a_slab_atom_but_H_ang": 0.04, "bader_charge_e": 0.31, "atoms'_Hirshfeld_moments_muB": [3.9], "moment_of_the_cell_muB": 3.5, "work_function_eV": 4.34}}, "free_atom's_unpaired_electrons": {"PBEsol": 5.0, "r²SCAN+rVV10": 5.0, "RPBE": 5.0}, "clean_slab_in_PBEsol": {"work_function_eV": 4.78}, "other_runs": "Those of the lone adatom, the clean slab and the other references are in this pair's record of two atoms, and each smaller cluster's in its own.", "notes_on_the_results": {"doubts": ["With 4 Mn a learned potential gave a lower structure that came too near its periodic image, such as an endless chain, so a larger cell may hold a lower and longer shape.", "The program questioned the state or energy of the lone adatom in r²SCAN+rVV10 (lower_energy_magnetic_state), the heaped cluster of 4 in r²SCAN+rVV10 (lower_energy_magnetic_state) and the clean slab in r²SCAN+rVV10 (lower_energy_magnetic_state).", "The clean slab is magnetic in r²SCAN+rVV10, which may be an artefact, and the energies there include whatever of that magnetism the metal quenches."]}, "run_times": ["relaxations with a learned potential, and not DFT, 5 runs (69 atoms): 1 to 18 s each on one shared H100.", "search for a cluster's structures on the learned potential PET-MAD-S v1.6.0 (69 atoms): 556 s on 8 vCPUs (AMD EPYC).", "search for a cluster's structures on the learned potential PET-OMat-S v1.0.0 (69 atoms): 333 s on 8 vCPUs (AMD EPYC).", "PBEsol points of a first look at a cluster, in the DFT code, 6 runs (69 atoms): 12 to 14 s each on one H100.", "PBEsol points of a first look at a cluster (first steps chosen on PET-MAD-S v1.6.0, corrected to them), in the DFT code, 6 runs (69 atoms): 21 to 33 s each on one H100.", "PBEsol points of a first look at a cluster (first steps chosen on PET-OMat-S v1.0.0, corrected to them), in the DFT code, 8 runs (69 atoms): 18 to 33 s each on one H100.", "PBEsol points that relax a cluster, in the DFT code, 2 runs (69 atoms): 14 s each on one H100.", "PBEsol points that relax a cluster (first steps chosen on PET-OMat-S v1.0.0, corrected to them), in the DFT code, 4 runs (69 atoms): 18 to 38 s each on one H100.", "PBEsol points that relax a cluster (first steps chosen on PET-MAD-S v1.6.0, corrected to them), in the DFT code (69 atoms): 38 s on one H100.", "PBEsol points that relax a cluster, with the search for lower states, in the DFT code (69 atoms): 24 s on one H100.", "PBEsol points that relax a cluster, with the search for lower states (first steps chosen on PET-OMat-S v1.0.0, corrected to them), in the DFT code, 3 runs (69 atoms): 30 to 47 s each on one H100.", "r²SCAN+rVV10 points that relax a cluster, with the search for lower states, in the DFT code (69 atoms): 43 s on one H100.", "RPBE points that relax a cluster, with the search for lower states, in the DFT code (69 atoms): 32 s on one H100.", "PBEsol single points of a cluster lifted off its slab, with the search for lower states, in the DFT code, 2 runs (5 atoms): 11 s each on one H100.", "r²SCAN+rVV10 points that relax a cluster, with the search for lower states (first steps chosen on PET-OMat-S v1.0.0, corrected to them), in the DFT code (69 atoms): 70 s on one H100.", "RPBE points that relax a cluster, with the search for lower states (first steps chosen on PET-OMat-S v1.0.0, corrected to them), in the DFT code (69 atoms): 44 s on one H100."]}